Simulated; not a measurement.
{"series": "Pairs of Ag on a site of Zn with a defect on a site of O in wurtzite ZnO, at the charge -1", "what_changes": "the partner", "about": "These values are gathered from the members' own records, and the series may have further members that aren't given here. A pair of members is compared in the methods that have both. The methods disagree on it if two put it in opposite orders, each by more than any stated margin, and it's otherwise too close to tell if one is within that margin. Signs are counted likewise. A percentage is null where the mean size is within the margin. Agreement between methods doesn't show that they're right.", "quantities": [{"quantity": "the relaxation volume with the Fermi level tied to the valence band's edge, in Å³", "methods_and_checks": ["Plane-wave PAW DFT, from supercells' stresses, with each method on its own lattice. Against measurements, and as a share of their mean size, HSE06 missed the volumes of 12 dopants in Si, Ge, GaAs and diamond by 20% on average, the pressure shifts of 16 levels in Si, Ge, GaAs and InP by 19%, and the traceless dipoles of 6 defects in Si and diamond by 26%, with every clear sign right. Most of those levels' shifts are largely the band's own. No other host was checked, and so no oxide or nitride."], "members": [{"member": "N on a site of O", "HSE06": 7.9, "DD-r²SCAN": 7.8, "r²SCAN": 6.9}, {"member": "S on a site of O", "HSE06": 17.4, "DD-r²SCAN": 16.7, "r²SCAN": 15.9}, {"member": "a vacancy of O", "HSE06": -3.1, "DD-r²SCAN": -3.7, "r²SCAN": -4.4, "HSEsol": -4.0}], "agreement": {"margin": 0.7, "all methods": {"on_each_member's_sign": {"agree": 3, "disagree": 0}, "on_each_pair's_order": {"agree": 3, "disagree": 0}}, "DD-r²SCAN against HSE06": {"on_each_member's_sign": {"agree": 3, "disagree": 0}, "on_each_pair's_order": {"agree": 3, "disagree": 0}, "mean_difference": -0.467, "mean_absolute_difference_as_percent_of_the_mean_size": 4.9, "mean_absolute_difference_in_changes_between_members_as_percent_of_their_mean_size": 2.9}, "r²SCAN against HSE06": {"on_each_member's_sign": {"agree": 3, "disagree": 0}, "on_each_pair's_order": {"agree": 3, "disagree": 0}, "mean_difference": -1.27, "mean_absolute_difference_as_percent_of_the_mean_size": 13.4, "mean_absolute_difference_in_changes_between_members_as_percent_of_their_mean_size": 2.4}}}]}